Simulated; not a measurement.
{"formula": "Sr2Sc2Si2O", "space_group": "I4/mmm", "property": "Bader charges", "method": {"name": "r²SCAN, with Bader's analysis of the density", "program": "our DFT code", "known_error": "In our tests on over 100 crystals, our DFT code's and VASP's mean charges of an element differed by 0.01 e in the median, and by about 0.3 e at most, in perchlorates, where our DFT code's match a calculation with all the electrons."}, "notes": ["A Bader charge is not an oxidation state: in a salt it's usually smaller, and in an alloy it also counts how the atoms share the space.", "Our own script averages the atoms' charges, and gives any maximum of the density on a bond between two like atoms of a non-metal or metalloid to those atoms.", "Electrons between the atoms, as in an electride, count as an atom's unless the density has a maximum there."], "caution": "The crystal's structure or ground state is in some doubt; see the notes after the results.", "structure": {"cell": {"a": 4.388, "c": 16.301}, "sites": [["Sr", "4e", 0, 0, 0.17], ["Sc", "4c", 0, 0.5, 0], ["Si", "4e", 0, 0, 0.3839], ["O", "2a", 0, 0, 0]], "relaxed_in": "r²SCAN", "starting_structure": "a guess, made by putting other elements into another crystal's structure, and relaxing or resizing it with learned potentials"}, "values": {"mean_charges_e": {"Sr": 1.34, "Sc": 1.62, "Si": -2.21, "O": -1.5}, "mean_basin_volumes_Å3": {"Sr": 20.8, "Sc": 11.1, "Si": 39.8, "O": 13.4}}, "ground_state": {"method": "r²SCAN", "program": "our DFT code", "energy_above_hull_meV_per_atom": 0, "magnetic_order": "none"}, "notes_on_the_results": {"notes": ["The remaining notes are on the crystal's structure and ground state.", "The ground state's bands, in r²SCAN, touch or overlap only slightly, and that functional can close a real gap."]}, "run_times": {"this_property": ["Our DFT code, r²SCAN single point with Bader charges (7 atoms, 576 k-points): 10 s on 4 vCPUs (AMD EPYC)."]}}